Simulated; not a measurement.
{"formula": "Na5GaSn2", "space_group": "P2_1/m", "property": "orbital make-up of the electronic states", "method": {"name": "r²SCAN, with Löwdin's projections of the states", "program": "our DFT code", "known_error": "In our tests on 61 crystals, our DFT code and VASP agreed within 0.05 eV on a centre and 1 point on a share nine times in ten, but another choice of orbitals often changes a share by 10 to 60% of itself, and typically moves a centre by 0.1 eV, or by 0.3 for an early metal's d and 0.7 for a metal's p."}, "notes": ["Our DFT code projects the states on free atoms' orbitals, made orthogonal by Löwdin's method, and our own script averages over energy, so counts and shares are approximate.", "A shell's centre is the mean energy of the middle 80% of its filled states, over all its element's atoms, and its marks are the means around their 10% and 90% points. Its count includes its share of the bonds, so a formally empty shell has one too.", "Energies are from the valence-band top, and states are counted down to −17 eV. A shell may have gaps between its marks, so its centre is a mean and needn't be a level. Weight in a distant band can pull a mark far out, and the centre too.", "The shares of the highest filled and the lowest empty state are means over any states that are degenerate with them. Those within 0.3 eV can differ, since a flatter band nearby can outweigh that state.", "The rest of the states lies in shells that aren't named, such as most elements' outer s, or in no orbital, as between the atoms. Most metals' empty p shells aren't projected on, so their neighbours' counts and shares take in part of that weight.", "These states are calculated without spin–orbit coupling, which would split Sn 5p."], "caution": "The crystal's structure or ground state is in some doubt; see the notes after the results.", "structure": {"cell": {"a": 5.806, "b": 9.632, "c": 8.757, "beta": 97.34}, "sites": [["Na", "2e", 0.0716, 0.25, 0.4775], ["Na", "4f", 0.1801, 0.5765, 0.8912], ["Na", "4f", 0.4133, 0.5766, 0.3077], ["Ga", "2e", 0.3109, 0.25, 0.0955], ["Sn", "2e", 0.0752, 0.25, 0.8333], ["Sn", "2e", 0.549, 0.25, 0.3575]], "relaxed_in": "r²SCAN", "starting_structure": "a guess, made by putting other elements into another crystal's structure, and relaxing or resizing it with learned potentials"}, "values": {"filled_shells": {"Ga 4s": {"electrons_per_atom": 1.3, "centre_eV": -6.41, "lower_mark_eV": -8.2, "upper_mark_eV": -4.0}, "Ga 4p": {"electrons_per_atom": 2.3, "centre_eV": -2.47, "lower_mark_eV": -7.0, "upper_mark_eV": -0.9}, "Sn 5s": {"electrons_per_atom": 1.5, "centre_eV": -6.71, "lower_mark_eV": -8.2, "upper_mark_eV": -3.6}, "Sn 5p": {"electrons_per_atom": 3.6, "centre_eV": -1.29, "lower_mark_eV": -3.5, "upper_mark_eV": -0.3}}, "shares_within_0.3_eV_of_the_valence_band_top_percent": {"Sn 5p": 88, "Ga 4p": 3, "the rest": 9}, "shares_within_0.3_eV_of_the_conduction_band_bottom_percent": {"Ga 4p": 39, "Sn 5p": 33, "Sn 5s": 2, "the rest": 26}, "shares_of_the_highest_filled_state_percent": {"Sn 5p": 93, "Ga 4p": 2, "the rest": 5}, "shares_of_the_lowest_empty_state_percent": {"Ga 4p": 45, "Sn 5p": 29, "the rest": 26}}, "ground_state": {"method": "r²SCAN", "program": "our DFT code", "energy_above_hull_meV_per_atom": 18, "magnetic_order": "none"}, "notes_on_the_results": {"notes": ["The remaining notes are on the crystal's structure and ground state.", "In r²SCAN, a gap as narrow as this crystal's is often half the real one, or less."]}, "run_times": {"this_property": ["Our DFT code, r²SCAN single point with density of states (16 atoms, 60 k-points, 420-point k-mesh for the density of states): 26 s on 16 vCPUs (AMD EPYC)."]}}